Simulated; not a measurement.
{"property": "local vibrational modes of a defect", "host": "α-quartz SiO₂", "formula": "SiO2", "defect": "F on a site of O paired with an interstitial H", "symbol": "F_O–H_i", "charge": "0", "space_group_of_the_host": "P3_221", "series": ["Local modes of an interstitial H paired with another defect, in α-quartz SiO₂", "Local modes of F_O–H_i in α-quartz SiO₂, by charge", "Local modes of F_O–H_i(0) across hosts"], "method": "Every value is calculated by DFT, and not measured, in the plane-wave PAW program VASP 6.6.1, and is in the meta-GGA r²SCAN unless it's under another method's name. The cell has 72 sites, on the lattice of r²SCAN in our DFT code, with one mean-value k-point, a cutoff of 500 eV and the PAW files F_GW_new, H_GW, O_GW_new and Si. Each run began with a rough one in PBEsol. The form and spin that it starts from were the lowest at this charge in HSE06, in a search of many sites, shapes and spins in our DFT code, on an earlier build, in which this charge is stable for some Fermi levels. That leaves out states whose carrier spreads into the host's bands. Such a search misses a lower form in about 4% of cases. r²SCAN relaxed that start, and moved each light atom (H#2 and F#1) by ±0.02 Å along three axes. The other force constants began as the perfect supercell's in r²SCAN, with guessed springs for new bonds. Those that a local mode needs were then calculated, by further moves along it, until at least 95% of it lay along calculated moves. That analysis is by our own code. To compare methods, the screened hybrid HSE06 and the GGAs PBEsol and RPBE were each set to relax the defect in that cell, and to move it there along the highest of those modes, up to three (only the highest of a degenerate set), allowing for a small change in their shape. All keep that one lattice. Each method's own would change its values. A stretch's anharmonic levels solve Schrödinger's equation on r²SCAN's curve along that mode alone. That leaves out its coupling to bends, rotation and the neighbours' own motion, which matters most for H between two atoms or in a strong hydrogen bond. There is no dispersion term, spin–orbit coupling, temperature or zero-point expansion of the lattice.", "lab_check": "For modes of H, r²SCAN passed a check against 43 measured lines, mostly stretches, in Si, Ge, III–V and II–VI compounds and oxides. Taking the anharmonic fundamental where one is given, it was 3.3% off on average and 12% at worst, and its changes between defects in one host were 15% off, with the right sign in all 61 that were over 3%. Ten of those stretches have only a harmonic value, which was 5% too high on average. With the same anharmonic shifts, HSE06 was about 4% off (mostly too high), PBEsol 6% (mostly too low) and RPBE 3%. For modes of heavier atoms, r²SCAN passed a check against 45 measured lines in semiconductors, with none in an oxide. It found no mode for one. Its harmonic values of the rest were 2.0% off on average and 9% at worst, and its changes between defects in one host were 8% off, with the right sign in 269 of the 270 that were over 3%. HSE06 was about 2% off, and PBEsol and RPBE 3 to 4% too low. Over both H and heavier atoms, 45 isotope shifts were 4.6% off. Most of the measured lines were read in abstracts, reviews and tables, and no mode in a gap of the host's bands was among them.", "known_error": "In 95 defects in oxides, nitrides and other crystals with wide gaps, a cell of about twice this size changed local modes by 0.5% on average and 2.6% at most, but for one that relaxed otherwise. A 2×2×2 k-mesh changed those of about 120 defects by 0.2% on average and 3% at most. Harder PAW files at 950 eV changed 115 defects' modes by 0.5% on average and 7% at most. Moving every atom changed three defects' by at most 0.2%. A mode near a band's edge can count as local in one cell and not in another, and one can be missed if it's weakly localised, above all in a gap, or if it lies mostly on a displaced neighbour. Under 1,000 cm⁻¹ HSE06's values, which come from its forces, are now and then rough. ", "definitions": "A local mode here lies outside the perfect crystal's phonon bands (over 1% above their top, or in a gap and 2.5% clear of them), and has at least 30% of its kinetic energy on the light atoms and their neighbours. The defect's other atoms may have modes of their own, which are given apart, and only where they were calculated and lie over 2% above the bands. The point group is that of the atoms within about 3 Å of the defect, to 0.05 Å. Modes that it makes degenerate are given as one, at their mean, since the cell's shape and its k-points can split them, and can lower the point group too. Wavenumbers are harmonic unless they're called anharmonic, and are for each element's commonest isotope. Whether a mode shows in infrared absorption or Raman scattering isn't calculated. A light atom's force constants and own wavenumbers are with every other atom held, along its three principal axes, and aren't lines of a spectrum. Its quartiles are those of the wavenumbers among which its kinetic energy along that axis is shared once all atoms move. Inside the host's bands these are rough, since they rest mostly on the perfect crystal's force constants, and are no sharp lines. A small v is a vacancy.", "notes": ["PBEsol has no value for a mode that may mix strongly with others in that method, or that it found unstable."], "structure_in_r²SCAN": {"shape": "One F lies 0.38 Å from a 2-fold site of O, with 1 Si at 1.58 Å. One H lies between the sites, with 1 Si at 1.44 Å. Those two atoms are 4.29 Å apart.", "point_group": "C1", "atoms_Å": {"F#1": "0.000 0.000 0.000", "H#2": "-3.592 -1.357 -1.919", "Si#3": "-2.439 -0.812 -1.251", "Si#4": "0.894 -0.774 1.050"}, "largest_force_left_eV/Å": 0.009}, "electrons_in_r²SCAN": {"net_spin_μB": 0, "least_gap_within_one_spin_at_the_k_point_eV": 6.92, "energies_of_other_net_spins_above_it_unrelaxed_eV": {"2 μB": 7.11}}, "top_of_the_host's_phonon_bands_in_r²SCAN": "1226 cm⁻¹, from the force constants of a perfect cell of 144 sites. Those lack the long-range field of the longest longitudinal optical waves, which may lie higher, or in a gap. Without that field a gap among the optical bands can also close, and a mode in it then isn't listed.", "local_modes": [{"r²SCAN_wavenumber_cm⁻¹": 2512, "degeneracy": 1, "lies": "105% above the host's phonon bands", "motion": "It mainly stretches Si#3–H#2.", "shares_of_its_kinetic_energy": {"H#2": 0.97, "Si#3": 0.03}, "moves_for_a_longest_of_1": {"H#2": "-0.80 -0.38 -0.46"}, "changes_of_bonds_with_those_moves": {"H#2–Si#3": 1.03}, "direction_of_H#2's_move": "63° from the c axis", "isotopes_in_r²SCAN": [{"change": "D in place of H at H#2", "wavenumber_cm⁻¹": 1803, "shift_cm⁻¹": -708.9, "ratio_of_H's_to_D's": 1.393}, {"change": "³⁰Si in place of ²⁸Si at Si#3", "wavenumber_cm⁻¹": 2510, "shift_cm⁻¹": -2.4}], "anharmonic_in_r²SCAN": {"fundamental_cm⁻¹": 2464, "change_from_the_harmonic_%": -1.9, "first_overtone_cm⁻¹": 4883, "fundamental_with_D_cm⁻¹": 1779, "ratio_of_H's_to_D's": 1.386, "change_in_Si#3–H#2_in_Å_and_energy_in_eV": ["-0.299 1.569", "-0.149 0.312", "0.000 0.000", "0.149 0.208", "0.299 0.700", "0.448 1.349"]}, "by_method_cm⁻¹": {"r²SCAN": 2512, "HSE06": 2518, "PBEsol": 2409, "RPBE": 2473}, "methods'_range_as_%_of_their_mean": 4.4}, {"r²SCAN_wavenumber_cm⁻¹": 953, "degeneracy": 1, "lies": "in the gap between the host's phonon bands, from 861 to 1062 cm⁻¹", "motion": "H#2 moves across its bond to Si#3: a bend, or wag.", "shares_of_its_kinetic_energy": {"H#2": 0.81, "Si#3": 0.08}, "moves_for_a_longest_of_1": {"H#2": "0.22 0.54 -0.82", "Si#3": "-0.02 -0.03 0.05"}, "direction_of_H#2's_move": "35° from the c axis", "isotopes_in_r²SCAN": [{"change": "D in place of H at H#2", "no_value": "It then mixes with other modes, or no longer counts as local."}, {"change": "³⁰Si in place of ²⁸Si at Si#3", "wavenumber_cm⁻¹": 951, "shift_cm⁻¹": -2.6}], "by_method_cm⁻¹": {"r²SCAN": 953, "HSE06": 939, "RPBE": 932}, "methods'_range_as_%_of_their_mean": 2.3}, {"r²SCAN_wavenumber_cm⁻¹": 926, "degeneracy": 1, "lies": "in the gap between the host's phonon bands, from 861 to 1062 cm⁻¹", "motion": "It mainly stretches Si#4–F#1.", "shares_of_its_kinetic_energy": {"F#1": 0.46, "Si#4": 0.43}, "moves_for_a_longest_of_1": {"F#1": "-0.57 0.48 -0.67", "H#2": "0.09 -0.32 -0.05", "Si#3": "-0.07 -0.02 -0.03", "Si#4": "0.45 -0.38 0.53"}, "changes_of_bonds_with_those_moves": {"F#1–Si#4": 1.8}, "direction_of_F#1's_move": "48° from the c axis", "isotopes_in_r²SCAN": [{"change": "³⁰Si in place of ²⁸Si at Si#4", "wavenumber_cm⁻¹": 913, "shift_cm⁻¹": -13.4}], "by_method_cm⁻¹": {"r²SCAN": 926, "HSE06": 940, "PBEsol": 912, "RPBE": 896}, "methods'_range_as_%_of_their_mean": 4.8}, {"r²SCAN_wavenumber_cm⁻¹": 922, "degeneracy": 1, "lies": "in the gap between the host's phonon bands, from 861 to 1062 cm⁻¹", "motion": "H#2 moves across its bond to Si#3: a bend, or wag.", "shares_of_its_kinetic_energy": {"H#2": 0.82, "Si#3": 0.09}, "moves_for_a_longest_of_1": {"H#2": "-0.56 0.75 0.35", "Si#3": "0.03 -0.05 -0.01"}, "direction_of_H#2's_move": "69° from the c axis", "isotopes_in_r²SCAN": [{"change": "D in place of H at H#2", "no_value": "It then mixes with other modes, or no longer counts as local."}, {"change": "³⁰Si in place of ²⁸Si at Si#3", "wavenumber_cm⁻¹": 919, "shift_cm⁻¹": -2.6}]}], "light_atoms_in_r²SCAN": [{"atom": "H#2", "neighbours_Å": {"Si#3": 1.439}, "principal_axes": [{"axis": "-0.80 -0.38 -0.46", "force_constant_eV/Å²": 22.7, "own_wavenumber_cm⁻¹": 2477, "quartiles_cm⁻¹": [2510, 2510, 2510]}, {"axis": "-0.18 -0.59 0.79", "force_constant_eV/Å²": 3.21, "own_wavenumber_cm⁻¹": 931, "quartiles_cm⁻¹": [950, 950, 950]}, {"axis": "-0.57 0.71 0.40", "force_constant_eV/Å²": 2.95, "own_wavenumber_cm⁻¹": 892, "quartiles_cm⁻¹": [920, 920, 920]}], "harmonic_zero_point_energy_saved_by_D_meV": 76}, {"atom": "F#1", "neighbours_Å": {"Si#4": 1.582}, "principal_axes": [{"axis": "-0.58 0.46 -0.67", "force_constant_eV/Å²": 35.4, "own_wavenumber_cm⁻¹": 711, "quartiles_cm⁻¹": [350, 740, 930]}, {"axis": "0.33 0.89 0.32", "force_constant_eV/Å²": 4.1, "own_wavenumber_cm⁻¹": 242, "quartiles_cm⁻¹": [120, 210, 300]}, {"axis": "0.74 -0.04 -0.67", "force_constant_eV/Å²": 3.64, "own_wavenumber_cm⁻¹": 228, "quartiles_cm⁻¹": [80, 170, 300]}]}], "bonds_by_method_Å": {"H#2–Si#3": {"r²SCAN": 1.439, "HSE06": 1.44, "PBEsol": 1.458, "RPBE": 1.444}, "F#1–Si#4": {"r²SCAN": 1.582, "HSE06": 1.578, "PBEsol": 1.59, "RPBE": 1.599}}, "host_crystal": {"primitive_cell_Å": ["4.9192 0.0000 0.0000", "-2.4596 4.2602 0.0000", "0.0000 0.0000 5.4160"], "supercell_matrices": {"72 sites": [[-1, -2, -1], [1, 2, -1], [2, 0, -1]]}}, "run_times": ["r²SCAN relaxation, force constants and local modes, in VASP, in the small cell (73 atoms): 2,639 s on 16 vCPUs (Intel Xeon).", "HSE06 relaxation and displacements, in VASP, in the small cell (73 atoms): 3,181 s on 16 vCPUs (AMD EPYC).", "PBEsol relaxation and displacements, in VASP, in the small cell (73 atoms): 773 s on 16 vCPUs (AMD EPYC).", "RPBE relaxation and displacements, in VASP, in the small cell (73 atoms): 592 s on 16 vCPUs (AMD EPYC).", "r²SCAN single point at another spin, in VASP, in the small cell (73 atoms): 109 s on 16 vCPUs (Intel Xeon)."]}